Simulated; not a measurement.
{"formula": "CsCe2S4", "space_group": "Pnma", "property": "Bader charges", "method": {"name": "r²SCAN+rVV10, with Bader's analysis of the density", "program": "our DFT code", "known_error": "In our tests on over 100 crystals, our DFT code's and VASP's mean charges of an element differed by 0.01 e in the median, and by about 0.3 e at most, in perchlorates, where our DFT code's match a calculation with all the electrons."}, "notes": ["Sites are numbered by element in the order of the structure's list, and are given only where an element's atoms differ by 0.05 e or more.", "A Bader charge is not an oxidation state: in a salt it's usually smaller, and in an alloy it also counts how the atoms share the space.", "Our own script averages the atoms' charges, and gives any maximum of the density on a bond between two like atoms of a non-metal or metalloid to those atoms.", "Electrons between the atoms, as in an electride, count as an atom's unless the density has a maximum there.", "The remaining notes are on the crystal's structure and ground state.", "r²SCAN leaves the 4f electron of trivalent Ce at the Fermi level, which can make an insulator a metal. A partly filled 4f shell has several states in r²SCAN, and a calculation can end in one that is up to 0.1 eV per atom above the lowest.", "r²SCAN+rVV10 can give a metal moments that are too large, or that the real one lacks, and can choose the wrong order."], "values": {"mean_charges_e": {"Cs": 0.79, "Ce": 1.97, "S": -1.18}, "charges_of_unlike_sites_e": {"S1": -1.15, "S2": -1.22, "S3": -1.16, "S4": -1.2}, "mean_basin_volumes_Å3": {"Cs": 34.6, "Ce": 19.7, "S": 32.0}}, "structure": {"cell": {"a": 12.938, "b": 4.188, "c": 14.911}, "sites": [["Cs", "4c", 0.2458, 0.25, 0.1582], ["Ce", "4c", 0.0723, 0.25, 0.3926], ["Ce", "4c", 0.0754, 0.25, 0.8951], ["S", "4c", 0.0646, 0.25, 0.576], ["S", "4c", 0.2894, 0.25, 0.8556], ["S", "4c", 0.3884, 0.25, 0.5134], ["S", "4c", 0.4817, 0.25, 0.2824]], "relaxed_in": "r²SCAN+rVV10", "starting_structure": "a guess, made by putting other elements into another crystal's structure, and relaxing or resizing it with learned potentials"}, "ground_state": {"method": "r²SCAN+rVV10", "program": "our DFT code", "energy_above_hull_meV_per_atom": 16, "magnetic_order": "antiferromagnetic"}, "notes_on_the_results": {"notes": ["The remaining notes are on the crystal's structure and ground state.", "The ground state's Fermi level lies less than 0.1 eV above a gap of about 1.0 eV, with 8 electrons between them for every 56 atoms, and less than 0.1 eV below a gap of about 0.6 eV, with 8 holes between them for every 56 atoms."]}, "run_times": {"this_property": ["Our DFT code, r²SCAN+rVV10 single point with Bader charges (56 atoms, 60 k-points, spin-polarised): 30 min on 16 vCPUs (Intel Xeon)."]}}